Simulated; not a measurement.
{"property": "how strain changes a point defect's energies", "host": "α-quartz", "formula": "SiO2", "defect": "N on a site of O paired with an interstitial F", "symbol": "N_O–F_i", "method": "Plane-wave PAW DFT, in a supercell of 144 sites with one k-point away from Γ, Gaussian smearing of 0.01 eV and no symmetry, at 0 K and without vibrations, dispersion or spin–orbit coupling. Each charge starts from its own lowest site, structure and spin, which a search of many sites, rebonded shapes and random moves had found in r²SCAN and HSE06, without strain and with an older build. HSE06 relaxed the atoms to 0.005 eV/Å without strain, and to 0.01 at each strain of the series. DD-r²SCAN, r²SCAN and HSEsol each moved the atoms again, without strain. Each method has its own lattice and elastic constants, and its cutoff's middle is 510 eV in HSE06, 570 eV in DD-r²SCAN, 570 eV in r²SCAN and 570 eV in HSEsol. DD-r²SCAN is a dielectric-dependent global hybrid on r²SCAN, whose 41.7% of exact exchange is the inverse of r²SCAN's optical permittivity. G₀W₀ gives only the slope of the host's gap, on r²SCAN's orbitals and lattice and among 4×4×2 k-points, and warned that its gap or screening isn't converged. Each relaxed cell was searched for lower electronic states, with an open shell's net spin held. A strained one starts from the unstrained structure and magnetic order, so another form may come lower under strain. Dipoles come from the stress less the perfect supercell's, averaged over the defect's own symmetry. Charged formation energies have Kumagai and Oba's correction, with r²SCAN's static permittivity and its slope in the strain. Their dipoles take the band edge's own slope, in place of the program's estimated offset.", "known_error": "Against measurements, and as a share of their mean size, HSE06 missed the volumes of 12 dopants in Si, Ge, GaAs and diamond by 20% on average, the pressure shifts of 16 levels in Si, Ge, GaAs and InP by 19%, and the traceless dipoles of 6 defects in Si and diamond by 26%, with every clear sign right. Most of those levels' shifts are largely the band's own. No other host was checked, and so no oxide or nitride.", "definitions": "Strain and stress are positive in tension. The conventional cell's a lies along x and its b in the plane of x and y, and tensors are listed as xx, yy, zz, yz, xz and xy. The elastic dipole is minus the formation energy's slope in the strain, with the atoms' chemical potentials fixed. The relaxation volume is that energy's slope in the pressure, where 1 Å³ is 6.24 meV/GPa. It's the crystal's change of volume at a fixed number of sites. An atom's listed neighbours are only its nearest, and may leave out bonds that are over about a tenth longer. A charged defect's values depend on where its electrons go, and have the Fermi level tied to the valence band's top unless they name the conduction band. Where a strain splits either edge, dipoles and slopes take its mean, while the series takes the highest valence state and the lowest conduction one. Under biaxial strain the crystal is a film on the named plane with a free face, and under uniaxial stress a bar along the named direction with free sides, both by linear elasticity. Slopes are for the printed orientation under each equivalent plane or direction. The series takes at each sign the one that lowers the energy most, as if the defect could turn. Each charge is oriented and turned by itself, so the difference of two charges' printed slopes needn't be a level's. The values hold only for the printed form and its copies under the host's symmetry. Any form on an unlike site or along an unlike bond wasn't strained, though it can lie close in energy and have slopes of the other sign.", "notes": ["In this host relaxation volumes, and the slopes that follow from them, can depend on the supercell's size. In r²SCAN a larger supercell changed 5 of 14 tested states' relaxation volumes in this host by 12 to 26%.", "A charged state's volume from the pressure series' energies is rough in this host. A level that involves a strongly relaxed state can depend on the cell. ", "By the search it can also take the charge -2, at which it wasn't strained.", "All the methods share a supercell and k-point that needn't have the host's symmetry. Where an unpaired electron has nearly equal orbitals to choose from, that can pick one or turn the dipole.", "DD-r²SCAN has no value for the charge -1, since an atom moved 0.60 Å from HSE06's structure.", "r²SCAN has no value for the charge -1, since an atom moved 0.75 Å from HSE06's structure.", "HSEsol has no value for the charge -1, since an atom moved 0.62 Å from HSE06's structure.", "In HSE06 an atom of the charge -1 moved 0.7 Å from the structure that the search had found.", "At a volume change of -1.5% in HSE06, the charge -1 may have changed its form, as an atom moved 0.47 Å.", "At a biaxial strain of -2% in HSE06, the charge -1 may have changed its form, as an atom moved 0.48 Å."], "host_crystal": {"space_group": "P3_221", "a_b_c_Å": {"HSE06": [4.982, 4.982, 5.467], "DD-r²SCAN": [4.904, 4.904, 5.392], "r²SCAN": [4.919, 4.919, 5.416], "HSEsol": [4.932, 4.932, 5.418]}, "volume_per_atom_Å3": {"HSE06": 13.06, "DD-r²SCAN": 12.48, "r²SCAN": 12.61, "HSEsol": 12.68}, "bulk_modulus_GPa": {"HSE06": 32, "DD-r²SCAN": 36, "r²SCAN": 38, "HSEsol": 31}, "elastic_constants_in_HSE06_GPa": {"C11": 87, "C12": -3, "C13": 7, "C14": 20, "C24": -20, "C33": 94, "C44": 55, "C56": 20, "C66": 45}, "band_gap_eV": {"HSE06": 7.7, "DD-r²SCAN": 10.63, "r²SCAN": 6.61, "HSEsol": 7.73}, "gap_under_pressure_meV_per_GPa": {"HSE06": 105.0, "DD-r²SCAN": 129.0, "r²SCAN": 93.1, "HSEsol": 104.0, "G₀W₀": 77.2}, "dipole_to_add_per_unit_charge_for_the_conduction_band_in_HSE06_eV": [3.5, 3.5, 3.0, 0.0, 0.0, 0.0]}, "states": [{"charge": 1, "net_spin_μB": 1, "structure_in_HSE06": {"point_group_within_0.04_Å": "1", "in_words": "One F lies between the sites, with 1 N at 1.32 Å. One N has 1 F at 1.32 Å and 2 Si at 1.85 to 1.86 Å, and lies on a site of O, which in the perfect crystal has 2 neighbours at a mean 1.61 Å. The largest moments, in μB, are 0.68 on N and 0.18 on F.", "nearest_atoms_Å": ["F -0.62 -0.12 -0.20", "N 0.62 0.12 0.20", "Si 0.53 1.55 1.37", "Si 1.77 -1.06 -0.66"]}, "Bader_charges_and_volumes_in_HSE06": "F -0.29 e and 11.8 Å³; N -0.58 e and 13.0 Å³; the perfect host's O -1.68 e and 18.2 Å³; the perfect host's Si +3.35 e and 2.7 Å³", "elastic_dipole_eV": {"HSE06": [2.2, 1.2, 1.9, 1.0, 0.8, -0.4], "DD-r²SCAN": [2.3, 1.2, 2.1, 1.1, 1.2, -0.6], "r²SCAN": [2.6, 1.4, 2.5, 1.1, 1.3, -0.5], "HSEsol": [2.1, 1.0, 1.9, 1.0, 1.0, -0.4]}, "relaxation_volume_Å3": {"HSE06": 8.6, "DD-r²SCAN": 8.3, "r²SCAN": 9.0, "HSEsol": 8.6}, "relaxation_volume_with_the_Fermi_level_at_the_conduction_band_Å3": {"HSE06": 25.5, "DD-r²SCAN": 29.0, "r²SCAN": 23.9, "HSEsol": 25.3}, "slopes_of_the_formation_energy": {"meV_per_%_of_biaxial_strain": {"(0 0 1)": {"HSE06": -31, "DD-r²SCAN": -32, "r²SCAN": -34, "HSEsol": -29}}, "meV_per_%_of_strain_under_uniaxial_stress": {"[1 0 0]": {"HSE06": -16, "DD-r²SCAN": -16, "r²SCAN": -17, "HSEsol": -15}, "[1 1 0]": {"HSE06": -7, "DD-r²SCAN": -2, "r²SCAN": -3, "HSEsol": -4}, "[0 1 0]": {"HSE06": -20, "DD-r²SCAN": -23, "r²SCAN": -22, "HSEsol": -19}}}}, {"charge": 0, "net_spin_μB": 0, "structure_in_HSE06": {"point_group_within_0.1_Å": "1", "in_words": "One N has 1 F at 1.42 Å and 2 Si at 1.72 Å, and lies on a site of O, which in the perfect crystal has 2 neighbours at a mean 1.61 Å. One F lies between the sites, with 1 N at 1.42 Å.", "nearest_atoms_Å": ["N 0.65 -0.05 -0.28", "F -0.65 0.05 0.28", "Si 0.49 -1.35 -1.39", "Si 1.69 1.05 0.53"]}, "Bader_charges_and_volumes_in_HSE06": "N -1.25 e and 15.1 Å³; F -0.40 e and 12.3 Å³", "elastic_dipole_eV": {"HSE06": [3.6, 1.5, 2.0, 1.1, -0.4, 1.7], "DD-r²SCAN": [4.0, 1.9, 2.0, 1.3, -0.4, 1.7], "r²SCAN": [4.2, 2.3, 2.3, 1.3, -0.4, 1.7], "HSEsol": [3.6, 1.7, 1.9, 1.2, -0.2, 1.6]}, "relaxation_volume_Å3": {"HSE06": 12.0, "DD-r²SCAN": 12.0, "r²SCAN": 12.6, "HSEsol": 12.7}, "slopes_of_the_formation_energy": {"meV_per_%_of_biaxial_strain": {"(0 0 1)": {"HSE06": -48, "DD-r²SCAN": -56, "r²SCAN": -60, "HSEsol": -51}}, "meV_per_%_of_strain_under_uniaxial_stress": {"[1 0 0]": {"HSE06": -30, "DD-r²SCAN": -30, "r²SCAN": -32, "HSEsol": -28}, "[1 1 0]": {"HSE06": -36, "DD-r²SCAN": -39, "r²SCAN": -40, "HSEsol": -36}, "[0 1 0]": {"HSE06": -4, "DD-r²SCAN": -3, "r²SCAN": -4, "HSEsol": -3}}}}, {"charge": -1, "net_spin_μB": 1, "structure_in_HSE06": {"point_group_within_0.04_Å": "1", "in_words": "One N has 2 Si at 1.68 to 1.73 Å, and lies 0.20 Å from a site of O, which in the perfect crystal has 2 neighbours at a mean 1.61 Å. One F lies between the sites, with 1 Si at 1.70 Å. One O has 2 Si at 1.59 to 1.67 Å, and lies 0.56 Å from a site of O, which in the perfect crystal has 2 neighbours at a mean 1.61 Å. The host's other largest moves are O by 0.51 Å, O by 0.44 Å and O by 0.31 Å. The largest moments, in μB, are 0.75 on N.", "nearest_atoms_Å": ["N -1.27 0.87 -0.30", "F -0.20 -1.13 -0.40", "O 1.48 0.30 0.45", "Si 2.31 0.50 -0.89", "Si -0.15 0.10 0.77", "Si -2.76 0.43 -0.95", "O -0.54 -1.03 1.92", "O -0.83 -2.87 -2.04", "O -0.18 -5.30 -1.92"]}, "Bader_charges_and_volumes_in_HSE06": "N -1.63 e and 19.2 Å³; F -0.86 e and 14.0 Å³; O -1.67 e and 16.3 Å³", "elastic_dipole_eV": {"HSE06": [6.2, 7.0, 4.2, 2.1, 1.1, -1.6]}, "relaxation_volume_Å3": {"HSE06": 29.5}, "relaxation_volume_with_the_Fermi_level_at_the_conduction_band_Å3": {"HSE06": 12.7}, "slopes_of_the_formation_energy": {"meV_per_%_of_biaxial_strain": {"(0 0 1)": {"HSE06": -125}}, "meV_per_%_of_strain_under_uniaxial_stress": {"[1 0 0], [1 1 0]": {"HSE06": -48}, "[0 1 0]": {"HSE06": -84}}}}], "levels": [{"transition": "(+1/0)", "above_the_valence_band_eV": {"HSE06": 1.67, "DD-r²SCAN": 3.41, "r²SCAN": 0.91, "HSEsol": 1.67}, "growth_of_its_distance_from_the_valence_band_meV_per_GPa": {"HSE06": 21, "DD-r²SCAN": 23, "r²SCAN": 23, "HSEsol": 25}, "growth_of_its_distance_from_the_conduction_band_meV_per_GPa": {"HSE06": 84, "DD-r²SCAN": 106, "r²SCAN": 70, "HSEsol": 79}}, {"transition": "(0/-1)", "above_the_valence_band_eV": {"HSE06": 4.45}, "growth_of_its_distance_from_the_valence_band_meV_per_GPa": {"HSE06": 109}, "growth_of_its_distance_from_the_conduction_band_meV_per_GPa": {"HSE06": -4}}], "agreement_of_the_methods": "Each of the defect's volumes and slopes has 1 to 4 methods. Of the 11 that aren't close to zero, they agree on every sign, and their range is a median 15% of the largest size. They agree on the order of the charges' volumes.", "series_in_HSE06": {"hydrostatic_pressure": {"volume_change_%": [-1.5, 0.0, 1.5], "pressure_GPa": [0.52, 0.0, -0.45], "band_gap_eV": [7.754, 7.702, 7.649], "charge_+1": {"change_in_formation_energy_meV": [27, 0, -20], "the_same_at_the_conduction_band_meV": [79, 0, -73], "mean_distance_from_F_to_its_1_nearest_N_Å": [1.319, 1.32, 1.321], "mean_distance_from_N_to_its_1_nearest_F_Å": [1.319, 1.32, 1.321]}, "charge_0": {"change_in_formation_energy_meV": [38, 0, -33], "mean_distance_from_N_to_its_1_nearest_F_Å": [1.413, 1.415, 1.417], "mean_distance_from_F_to_its_1_nearest_N_Å": [1.413, 1.415, 1.417]}, "charge_-1": {"change_in_formation_energy_meV": [79, 0, -92], "mean_distance_from_N_to_its_2_nearest_Si_Å": [1.71, 1.707, 1.706], "mean_distance_from_F_to_its_1_nearest_Si_Å": [1.707, 1.697, 1.699]}, "(+1/0)_above_the_valence_band_eV": [1.685, 1.675, 1.661]}, "biaxial_strain_on_(0 0 1)": {"strain_%": [-2.0, -1.0, 0.0, 1.0, 2.0], "stress_GPa": [-1.82, -0.88, 0.0, 0.78, 1.53], "volume_change_per_unit_strain": 1.85, "band_gap_eV": [7.834, 7.768, 7.702, 7.633, 7.55], "rise_of_the_valence_top_beyond_its_mean_slope_meV": [-1, -1, 0, 4, 21], "charge_+1": {"change_in_formation_energy_meV": [68, 32, 0, -25, -31], "the_same_at_the_conduction_band_meV": [199, 98, 0, -94, -183], "mean_distance_from_F_to_its_1_nearest_N_Å": [1.318, 1.319, 1.32, 1.32, 1.321], "mean_distance_from_N_to_its_1_nearest_F_Å": [1.318, 1.319, 1.32, 1.32, 1.321]}, "charge_0": {"change_in_formation_energy_meV": [112, 52, 0, -44, -79], "mean_distance_from_N_to_its_1_nearest_F_Å": [1.411, 1.413, 1.415, 1.417, 1.419], "mean_distance_from_F_to_its_1_nearest_N_Å": [1.411, 1.413, 1.415, 1.417, 1.419]}, "charge_-1": {"change_in_formation_energy_meV": [256, 127, 0, -126, -260], "mean_distance_from_N_to_its_2_nearest_Si_Å": [1.71, 1.709, 1.707, 1.706, 1.704], "mean_distance_from_F_to_its_1_nearest_Si_Å": [1.708, 1.699, 1.697, 1.699, 1.701]}, "(+1/0)_above_the_valence_band_eV": [1.719, 1.695, 1.675, 1.655, 1.627]}, "uniaxial_stress_along_[1 0 0]_unless_another_is_named": {"strain_%": [-1.0, 0.0, 1.0], "stress_GPa": [-0.8, 0.0, 0.8], "volume_change_per_unit_strain": 0.89, "band_gap_eV": [7.733, 7.702, 7.657], "rise_of_the_valence_top_beyond_its_mean_slope_meV": [0, 0, 13], "charge_+1": {"direction": ["[1 1 0]", null, "[0 1 0]"], "change_in_formation_energy_meV": [6, 0, -6], "the_same_at_the_conduction_band_meV": [37, 0, -52], "mean_distance_from_F_to_its_1_nearest_N_Å": [1.32, 1.32, 1.321], "mean_distance_from_N_to_its_1_nearest_F_Å": [1.32, 1.32, 1.321]}, "charge_0": {"direction": ["[0 1 0]", null, "[1 1 0]"], "change_in_formation_energy_meV": [5, 0, -34], "mean_distance_from_N_to_its_1_nearest_F_Å": [1.415, 1.415, 1.417], "mean_distance_from_F_to_its_1_nearest_N_Å": [1.415, 1.415, 1.417]}, "charge_-1": {"direction": ["[1 0 0]", null, "[0 1 0]"], "change_in_formation_energy_meV": [45, 0, -93], "mean_distance_from_N_to_its_2_nearest_Si_Å": [1.707, 1.707, 1.707], "mean_distance_from_F_to_its_1_nearest_Si_Å": [1.698, 1.697, 1.7]}, "(+1/0)_above_the_valence_band_eV": [1.673, 1.675, 1.647]}}, "run_times": ["HSE06 relaxation and search for lower states of the perfect supercell, in the DFT code (144 atoms): 24 s on one H200.", "HSE06 relaxation and search for lower states, in the DFT code, 3 runs (145 atoms): 26 to 38 s each on one H100.", "HSE06 relaxations and searches for lower states under strain of the perfect supercell, in the DFT code, 2 runs (144 atoms): 36 to 37 s each on one H100.", "HSE06 relaxations and searches for lower states under strain of the perfect supercell, in the DFT code, 3 runs (144 atoms): 38 to 68 s each on one H200.", "HSE06 relaxations and searches for lower states under strain, in the DFT code, 3 runs (145 atoms): 138 to 209 s each on one H100.", "DD-r²SCAN relaxation and search for lower states of the perfect supercell, in the DFT code (144 atoms): 47 s on one H200.", "DD-r²SCAN relaxation and search for lower states, in the DFT code, 3 runs (145 atoms): 41 to 46 s each on one H100.", "r²SCAN relaxation and search for lower states of the perfect supercell, in the DFT code (144 atoms): 97 s on 8 vCPUs (AMD EPYC).", "r²SCAN relaxation and search for lower states, in the DFT code, 3 runs (145 atoms): 122 to 190 s each on 8 vCPUs (AMD EPYC, Intel Xeon).", "HSEsol relaxation and search for lower states of the perfect supercell, in the DFT code (144 atoms): 46 s on one H200.", "HSEsol relaxation and search for lower states, in the DFT code, 3 runs (145 atoms): 34 to 41 s each on one H100."]}